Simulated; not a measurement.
{"material": "amorphous Sb₁₈Ge₁₇Te₆₅", "family": "chalcogenide glasses", "design": {"Ge": 17, "As": 0, "Sb": 18, "Si": 0, "Ga": 0, "chalcogens": {"Te": 100}}, "nominal_atomic_percent": {"Sb": 18, "Ge": 17, "Te": 65.0}, "method": "One small cell of this glass, which a learned potential quenched from the melt. r²SCAN-D3 in the DFT code relaxed the atoms without spin, in a cell whose volume the potential had set, and HSE06 was run on the result. A gap lies between a cell's highest filled and lowest empty levels at Γ. The gap without tail states leaves about four orbitals per hundred atoms out of each band. The formation energy is from the elements' crystals, with no correction. The quench is many orders of magnitude faster than any real melt's, and the glass has no hydrogen or pores, so a deposited film may be denser or lighter. This composition may crystallise or unmix when it is really melted. In tests r²SCAN-D3 lowered the potential's resting cells by 20 to 75 meV/atom, so the potential's structures are approximate.", "check_against_measurements": "None of these values has been checked against measurements.", "atoms_in_the_cell": {"Ge": 13, "Sb": 14, "Te": 51}, "shows_crystalline_order": false, "formation_energy_ev_per_atom": 0.016, "r2scan_gap_ev": 0.706, "r2scan_gap_without_tail_states_ev": 0.95, "hse06_gap_ev": 0.983, "hse06_gap_without_tail_states_ev": 1.251, "relaxation": {"converged": true, "steps": 25, "energy_change_ev": -2.289, "largest_force_left_ev_per_angstrom": 0.043}, "structure_from_the_learned_potential": {"cubic_cell_side_angstrom": 13.842, "positions_angstrom": {"Ge": [[4.342, 4.583, 7.805], [4.049, 5.013, 12.326], [9.208, 13.106, 8.43], [6.068, 7.988, 13.808], [1.718, 11.597, 13.549], [3.747, 8.572, 6.962], [1.615, 10.262, 4.075], [4.122, 6.903, 8.8], [3.608, 11.899, 6.608], [13.836, 1.574, 2.749], [10.797, 3.146, 9.703], [7.24, 4.968, 10.384], [11.964, 4.3, 11.575]], "Sb": [[3.045, 1.679, 5.288], [8.783, 13.284, 4.523], [6.737, 10.688, 11.024], [3.716, 13.73, 11.637], [7.501, 11.646, 1.026], [11.334, 11.199, 11.483], [0.626, 4.947, 10.551], [0.994, 2.422, 9.027], [11.447, 4.911, 1.431], [7.672, 2.528, 7.474], [6.47, 8.812, 3.99], [12.623, 9.927, 1.275], [5.32, 4.762, 2.247], [1.14, 5.385, 3.335]], "Te": [[9.74, 2.247, 5.372], [13.521, 6.442, 7.943], [3.179, 13.546, 0.602], [12.352, 2.436, 7.75], [11.954, 2.639, 13.586], [8.897, 10.511, 3.271], [10.623, 6.5, 12.305], [0.105, 6.093, 0.775], [8.158, 4.699, 12.828], [1.948, 3.409, 12.651], [13.563, 7.706, 4.665], [10.682, 13.812, 2.366], [5.105, 10.185, 1.289], [8.511, 9.595, 13.007], [6.918, 13.563, 7.162], [3.598, 12.329, 4.024], [3.483, 0.244, 8.028], [6.554, 13.38, 11.998], [2.475, 7.31, 10.808], [11.76, 10.064, 6.202], [1.624, 9.457, 1.234], [9.265, 5.04, 8.657], [13.226, 12.266, 9.605], [8.679, 3.646, 3.12], [5.7, 10.354, 7.066], [9.864, 6.095, 5.354], [3.67, 6.542, 0.775], [2.971, 11.021, 11.302], [5.337, 3.131, 9.834], [11.111, 7.617, 3.261], [7.939, 7.837, 6.269], [2.001, 4.13, 6.57], [3.77, 7.569, 4.538], [11.878, 8.54, 8.601], [8.559, 1.498, 1.241], [6.347, 7.414, 10.08], [7.474, 6.863, 2.079], [13.02, 12.438, 13.688], [2.554, 2.79, 2.465], [1.663, 10.214, 7.167], [6.439, 0.237, 2.853], [5.973, 4.018, 5.799], [11.119, 12.882, 6.59], [13.095, 11.602, 3.591], [0.149, 0.563, 11.168], [5.799, 3.182, 13.728], [12.643, 3.807, 3.904], [12.631, 8.704, 12.036], [9.497, 0.99, 10.424], [0.458, 0.568, 5.241], [9.002, 10.618, 9.263]]}}, "structure_relaxed_by_dft": {"cubic_cell_side_angstrom": 13.842, "positions_angstrom": {"Ge": [[4.57, 4.702, 7.852], [4.149, 5.277, 12.272], [8.898, 13.218, 8.333], [6.204, 8.056, 13.636], [1.592, 11.584, 13.646], [4.036, 8.479, 6.934], [1.467, 10.49, 4.033], [4.49, 6.964, 8.812], [3.538, 11.857, 6.671], [0.056, 1.432, 2.781], [10.859, 3.026, 9.726], [7.423, 5.054, 10.414], [11.95, 4.001, 11.729]], "Sb": [[3.0, 1.697, 5.482], [8.671, 13.148, 4.532], [6.495, 10.802, 11.128], [3.302, 13.824, 11.649], [7.555, 11.747, 0.989], [11.92, 10.52, 10.908], [0.458, 4.808, 10.714], [0.908, 2.389, 9.246], [11.406, 4.874, 1.495], [7.698, 2.584, 7.522], [6.407, 8.893, 3.858], [12.857, 9.146, 0.699], [5.407, 4.784, 2.195], [1.302, 5.283, 3.081]], "Te": [[9.626, 2.222, 5.285], [13.047, 6.839, 7.751], [2.895, 13.592, 0.7], [12.413, 2.656, 7.687], [11.717, 2.435, 13.79], [8.904, 10.432, 3.135], [10.67, 6.258, 12.242], [0.054, 5.929, 0.635], [8.277, 4.853, 12.875], [2.172, 3.433, 12.456], [13.597, 8.009, 5.259], [10.537, 13.83, 2.431], [5.169, 10.262, 1.07], [8.449, 9.609, 12.917], [6.676, 13.75, 7.05], [3.458, 12.423, 4.041], [3.133, 0.093, 8.168], [6.263, 13.481, 11.853], [2.852, 7.296, 10.753], [12.022, 10.525, 6.109], [1.754, 9.52, 1.455], [9.416, 4.983, 8.722], [13.401, 12.351, 9.362], [8.654, 3.751, 3.174], [5.772, 10.448, 7.035], [9.734, 6.085, 5.272], [3.635, 6.517, 0.893], [2.71, 11.052, 11.357], [5.54, 3.265, 9.886], [11.334, 7.476, 3.525], [7.982, 8.022, 6.131], [2.189, 4.159, 6.904], [3.896, 7.288, 4.665], [11.191, 8.611, 8.743], [8.394, 1.546, 1.304], [6.816, 7.51, 9.81], [7.489, 6.96, 1.997], [12.828, 11.968, 13.718], [2.541, 2.763, 2.548], [1.918, 9.912, 7.441], [6.35, 0.206, 2.764], [6.094, 4.169, 5.826], [10.93, 13.197, 6.657], [12.788, 11.397, 3.515], [13.765, 0.47, 11.271], [5.785, 3.09, 0.004], [12.736, 3.759, 3.809], [13.655, 8.498, 11.892], [9.249, 1.054, 10.346], [0.425, 0.688, 5.401], [8.785, 10.89, 9.403]]}}, "run_times": ["a learned potential's quench at 0.5 K/ps in LAMMPS, 4 melts to a run, 4 runs (400 atoms): 4,497 to 5,882 s each on 4 vCPUs (AMD EPYC).", "a learned potential's quench of 6 small cells in LAMMPS (80 atoms): 298 s on 4 vCPUs (AMD EPYC).", "r²SCAN-D3 relaxation, 6 runs (77 to 80 atoms): 353 to 699 s each on 16 vCPUs (AMD EPYC, Intel Xeon).", "r²SCAN-D3 single point, 6 runs (77 to 80 atoms): 10 to 16 s each on 16 vCPUs (AMD EPYC).", "HSE06 single point, 6 runs (77 to 80 atoms): 34 to 58 s each on 16 vCPUs (AMD EPYC, Intel Xeon)."]}